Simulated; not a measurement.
{"formula": "NbIrSe4", "space_group": "Pmn2_1", "property": "orbital make-up of the electronic states", "method": {"name": "r²SCAN+rVV10, with Löwdin's projections of the states", "program": "our DFT code", "known_error": "In our tests on 61 crystals, our DFT code and VASP agreed within 0.05 eV on a centre and 1 point on a share nine times in ten, but another choice of orbitals often changes a share by 10 to 60% of itself, and typically moves a centre by 0.1 eV, or by 0.3 for an early metal's d and 0.7 for a metal's p."}, "notes": ["Our DFT code projects the states on free atoms' orbitals, made orthogonal by Löwdin's method, and our own script averages over energy, so counts and shares are approximate.", "A shell's centre is the mean energy of the middle 80% of its filled states, over all its element's atoms, and its marks are the means around their 10% and 90% points. Its count includes its share of the bonds, so a formally empty shell has one too.", "Energies are from the valence-band top, and states are counted down to −12 eV, or −17 for Nb 4d and Se 4p. A shell may have gaps between its marks, so its centre is a mean and needn't be a level. Weight in a distant band can pull a mark far out, and the centre too.", "The shares of the highest filled and the lowest empty state are means over any states that are degenerate with them. Those within 0.3 eV can differ, since a flatter band nearby can outweigh that state.", "The rest of the states lies in shells that aren't named, such as most elements' outer s, or in no orbital, as between the atoms. Most metals' empty p shells aren't projected on, so their neighbours' counts and shares take in part of that weight.", "These states are calculated without spin–orbit coupling, which would split Ir 5d and Se 4p, and could mix or swap the make-up of the band edges.", "The remaining notes are on the crystal's structure and ground state.", "The ground state's band edges weren't searched for again with spin–orbit coupling, so its gap with that may be too wide. The ground state's two gaps alone don't show whether spin–orbit coupling has inverted the bands."], "caution": "The crystal's structure or ground state is in some doubt; see the notes after the results.", "structure": {"cell": {"a": 3.604, "b": 11.713, "c": 12.421}, "sites": [["Ir", "2a", 0, 0.0339, 0], ["Ir", "2a", 0, 0.2488, 0.4941], ["Nb", "2a", 0, 0.551, 1.003], ["Nb", "2a", 0, 0.7647, 0.4936], ["Se", "2a", 0, 0.0619, 0.3939], ["Se", "2a", 0, 0.1824, 0.8548], ["Se", "2a", 0, 0.3468, 0.1094], ["Se", "2a", 0, 0.3952, 0.6417], ["Se", "2a", 0, 0.5607, 0.3888], ["Se", "2a", 0, 0.6966, 0.8603], ["Se", "2a", 0, 0.8472, 0.0996], ["Se", "2a", 0, 0.9131, 0.634]], "relaxed_in": "r²SCAN+rVV10", "starting_structure": "a guess, made by putting other elements into another crystal's structure, and relaxing or resizing it with learned potentials"}, "values": {"filled_shells": {"Ir 5d": {"electrons_per_atom": 7.6, "centre_eV": -3.5, "lower_mark_eV": -5.7, "upper_mark_eV": -1.3}, "Nb 4d": {"electrons_per_atom": 4.0, "centre_eV": null, "lower_mark_eV": null, "upper_mark_eV": -1.2}, "Se 4p": {"electrons_per_atom": 4.3, "centre_eV": -3.37, "lower_mark_eV": -5.9, "upper_mark_eV": -1.1}}, "shares_within_0.3_eV_of_the_valence_band_top_percent": {"Se 4p": 77, "Nb 4d": 14, "Ir 5d": 6, "the rest": 3}, "shares_within_0.3_eV_of_the_conduction_band_bottom_percent": {"Nb 4d": 66, "Se 4p": 23, "Ir 5d": 6, "the rest": 5}, "shares_of_the_highest_filled_state_percent": {"Se 4p": 76, "Nb 4d": 13, "Ir 5d": 8, "the rest": 3}, "shares_of_the_lowest_empty_state_percent": {"Nb 4d": 66, "Se 4p": 24, "Ir 5d": 5, "the rest": 5}}, "ground_state": {"method": "r²SCAN+rVV10", "program": "our DFT code", "energy_above_hull_meV_per_atom": 0, "magnetic_order": "none"}, "notes_on_the_results": {"notes": ["Part of Nb 4d lies far down, among the s bands, which pull its lower mark down to −8.9 eV, and can pull its centre too, which comes out at −3.36 eV, so neither is given as a value.", "The remaining notes are on the crystal's structure and ground state.", "In r²SCAN+rVV10, a gap as narrow as this crystal's is often half the real one, or less."]}, "run_times": {"this_property": ["Our DFT code, r²SCAN+rVV10 single point with density of states (24 atoms, 72 k-points, 375-point k-mesh for the density of states): 2.9 min on 16 vCPUs (AMD EPYC)."]}}